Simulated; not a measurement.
{"property": "nucleation of a metal on a surface: a small cluster, flat against heaped", "metal": "Zn", "atoms": 6, "substrate": "bare AlN(10-10)", "series": ["Zn clusters on bare AlN(10-10), by the number of atoms", "Clusters of 6 atoms on bare AlN(10-10), by the metal", "Clusters of 6 Zn atoms, by the substrate"], "slab": "The slab was cut from the bulk crystal, with 4 bilayers and a bare, relaxed back. The lowest 2 are held. Its cell has 96 atoms.", "method": "Plane-wave PAW DFT, with a dipole correction, a 2×2 k-mesh and 0.03 eV of Gaussian smearing, from which the energies are extrapolated to none. r²SCAN+rVV10 (cutoff 510 eV) chose the structures. PBEsol (510 eV) and rev-vdW-DF2 (510 eV) relaxed those again wherever they give a value, with no wider search. All are on r²SCAN+rVV10's lattice. HSE06+D3(BJ) (510 eV) gives single points on r²SCAN+rVV10's structures. In the DFT code each final energy had a search for lower electronic states with collinear spins, which doesn't try every magnetic order. There is no spin–orbit, zero-point or thermal term, and no vibrations were calculated. The free atom is in each method's lowest state, which needn't be the real atom's.", "search": "The learned potentials PET-MAD-S v1.6.0 and PET-OMat-S v1.0.0 (with D3) and a third one relaxed 510 random, grown and altered starts, and any that split or came within 4.3 Å of its periodic image was dropped. r²SCAN+rVV10 at 450 eV on a 1×1 k-mesh shifted off Γ began to relax 21 of their low structures, and went on with 7, of which 3 had the full settings. A potential also chose some of the relaxations' steps, but every structure here ends on DFT's own forces (at most 0.06 eV/Å, or 0.08 in the other relaxed methods).", "definitions": "A cluster is heaped if an atom sits on top of others, or stands over 1.2 Å above one and clearly further from the slab, so an upright one counts. Any other is called flat, and can be tilted, puckered or even three-dimensional. Either may be a saddle. One under which a bond of the slab has parted counts apart, as reacted. Reactions, alloying and defects weren't searched for. But for their difference, the energies are of the lower of flat and heaped, and a positive binding is a gain.", "known_errors": "This method missed our own marks against measurements. In r²SCAN+rVV10, dimers' binding on metals had a median error of 47% (0.09 eV; always guessing the measured median gives 34%), too strong in 6 of 14, with the right sign in 10 of 11 changes over 0.1 eV. Lone atoms' binding, nearly all on metals, had a median error of 26% (0.53 eV; always guessing the measured median gives 15%), too strong in 21 of 26, with the right sign in 48 of 62 changes over 0.1 eV. Whether the flat cluster of six is the lower gave the observed wetting in 50 of 59 pairs, and wrongly said 'wets' in 9 and 'does not wet' in 0, while guessing that metals alone are wetted gets 50. No nitride, silica or passivated face was among these. A search of twice the effort from another seed, on 25 random pairs of this sort, ended over 0.1 eV lower for 8 of 129 structures and as much higher for 1 (by at most 1.2 eV, or 11% of that one's binding against free atoms). It found 6 forms that the first hadn't, and missed 3. With a denser mesh (and a metal one layer thicker) or a wider sheet, the binding per atom of 12 clusters of four against free atoms moved by at most 0.09 eV (2%). Heaped less flat moved by at most 0.11 eV (10% of its mean size), but for one case whose new search missed the lowest heap, by 2.0 eV.", "doubts": ["Some of these results are doubtful; see the notes after them."], "energies_eV": {"heaped less flat, for the whole cluster (positive if flat is lower)": {"r²SCAN+rVV10": -0.02, "PBEsol": 0.06, "rev-vdW-DF2": 0.03, "HSE06+D3(BJ)": 0.08}, "binding per atom, against lone adatoms": {"r²SCAN+rVV10": 0.21, "PBEsol": 0.23, "rev-vdW-DF2": 0.12, "HSE06+D3(BJ)": 0.17}, "binding of the last atom, against a lone adatom": {"r²SCAN+rVV10": 0.0, "PBEsol": 0.1, "rev-vdW-DF2": 0.09}, "energy per atom over the bulk metal": {"r²SCAN+rVV10": 0.4, "PBEsol": 0.39, "rev-vdW-DF2": 0.23}, "binding per atom, against free atoms": {"r²SCAN+rVV10": 1.29, "PBEsol": 1.19, "rev-vdW-DF2": 0.87, "HSE06+D3(BJ)": 1.21}, "binding against two clusters, of 4 and 2 atoms": {"r²SCAN+rVV10": 0.94, "PBEsol": 0.92, "HSE06+D3(BJ)": 0.97}, "binding against two clusters, of 3 and 3 atoms": {"r²SCAN+rVV10": 0.97, "PBEsol": 1.03, "rev-vdW-DF2": 0.56}}, "agreement_on_the_sign": {"heaped less flat, for the whole cluster (positive if flat is lower)": "too close to tell, as a value is within 0.05 eV of zero", "binding per atom, against lone adatoms": "all 4 methods agree"}, "structures_in_r²SCAN+rVV10": {"surface_cell_ang": [[10.56, 0.0], [-4.69, 8.77]], "flat": {"shape": "planar", "raised_atoms": 0, "distances_between_neighbours_ang": [2.37, 2.42, 2.44, 2.45, 2.47, 2.67], "each_atom's_nearest_in_the_slab_ang": ["N 2.01", "Al 2.63, Al 2.67", "N 2.08", "N 2.20, Al 2.47", "N 2.08", "N 2.09"], "heights_over_the_clean_slab's_highest_atom_but_H_ang": [1.87, 2.23, 1.92, 1.76, 1.94, 1.86], "largest_move_of_a_slab_atom_but_H_ang": 0.33, "bader_charge_e": 0.15, "atoms'_Hirshfeld_moments_muB": [0.0, 0.0, 0.0, 0.0, 0.0, 0.0], "moment_of_the_cell_muB": 0.0, "highest_filled_and_lowest_empty_level_on_the_mesh_from_the_vacuum_eV": [-4.53, -3.75], "binding_within_the_cluster_lifted_off_and_frozen_eV": 0.86, "binding_of_that_frozen_cluster_to_the_slab_eV": 6.85, "distance_to_its_periodic_image_ang": 4.5, "atoms_from_its_middle_ang": ["Zn -0.67 -2.72 -0.06", "Zn -0.77 -0.38 0.30", "Zn 3.83 -0.36 -0.01", "Zn -1.32 3.36 -0.17", "Zn -2.56 1.25 0.01", "Zn 1.49 -1.15 -0.07"], "nearest_slab_atoms_ang": ["N -0.74 -3.53 -1.90", "N -3.13 0.92 -1.96", "N 4.70 -0.60 -1.89", "N 1.95 -2.03 -1.91", "N -0.42 2.36 -1.92", "Al -1.84 5.12 -1.82", "Al -2.22 -0.70 -1.88", "Al 0.41 0.71 -1.83", "Al 3.03 -0.79 -2.76", "Al 0.32 -2.22 -2.78", "Al -2.03 2.16 -2.80", "N -2.91 3.84 -2.81", "N -0.59 -0.57 -2.83", "Al 0.10 -5.10 -2.12", "Al 0.68 3.61 -2.71", "Al 5.55 -2.18 -2.13", "Al -2.44 -3.71 -2.70"]}, "heaped": {"shape": "three-dimensional", "raised_atoms": 1, "distances_between_neighbours_ang": [2.39, 2.4, 2.51, 2.51, 2.51, 2.54, 3.11], "each_atom's_nearest_in_the_slab_ang": ["N 2.02", "Al 2.66, Al 2.67", "N 1.98", "N 1.98", "N 2.02", "N 3.64"], "heights_over_the_clean_slab's_highest_atom_but_H_ang": [1.67, 2.26, 1.84, 1.83, 1.67, 3.3], "largest_move_of_a_slab_atom_but_H_ang": 0.3, "bader_charge_e": 0.04, "atoms'_Hirshfeld_moments_muB": [0.0, 0.0, 0.0, 0.0, 0.0, 0.0], "moment_of_the_cell_muB": 0.0, "highest_filled_and_lowest_empty_level_on_the_mesh_from_the_vacuum_eV": [-4.36, -3.42], "binding_within_the_cluster_lifted_off_and_frozen_eV": 1.29, "binding_of_that_frozen_cluster_to_the_slab_eV": 6.43, "distance_to_its_periodic_image_ang": 4.6, "atoms_from_its_middle_ang": ["Zn 0.17 2.98 -0.42", "Zn 0.40 -0.75 0.16", "Zn 0.22 -3.10 -0.26", "Zn 2.46 -1.89 -0.26", "Zn -2.57 1.52 -0.42", "Zn -0.68 1.26 1.20"], "nearest_slab_atoms_ang": ["N 0.34 -3.91 -2.07", "N 3.06 -2.45 -2.07", "N 0.70 1.97 -2.10", "N -2.03 0.51 -2.10", "Al -3.49 3.24 -2.09", "Al -0.75 4.70 -2.09", "Al -1.10 -1.09 -2.01", "Al 1.52 0.31 -2.02", "Al 1.41 -2.64 -2.96", "Al -3.68 0.27 -2.91", "Al 1.83 3.21 -2.91", "Al -0.93 1.75 -2.96", "N 0.52 -0.97 -2.98", "Al 4.16 -1.17 -2.87", "Al -1.34 -4.10 -2.87", "N -4.57 1.96 -2.94", "N 0.92 4.89 -2.94", "N -1.83 3.43 -2.96"]}}, "states_in_HSE06+D3(BJ)": {"flat": {"moment_of_the_cell_muB": 0.0, "highest_filled_and_lowest_empty_level_on_the_mesh_from_the_vacuum_eV": [-4.45, -3.42]}, "heaped": {"moment_of_the_cell_muB": 0.0, "highest_filled_and_lowest_empty_level_on_the_mesh_from_the_vacuum_eV": [-4.29, -3.08]}, "clean slab": {"band_edges_from_the_vacuum_on_a_2x2_mesh_through_Gamma_eV": [-6.3, -2.43]}, "D3's_part_of_heaped_less_flat_which_can_jump_with_coordination_eV": 0.09}, "lone_adatom": {"binding_against_the_free_atom_eV": {"r²SCAN+rVV10": 1.08, "PBEsol": 0.97, "rev-vdW-DF2": 0.75, "HSE06+D3(BJ)": 1.04}, "in_r²SCAN+rVV10": {"each_atom's_nearest_in_the_slab_ang": ["N 2.07"], "heights_over_the_clean_slab's_highest_atom_but_H_ang": [1.65], "largest_move_of_a_slab_atom_but_H_ang": 0.24, "bader_charge_e": -0.03, "atoms'_Hirshfeld_moments_muB": [0.0], "moment_of_the_cell_muB": 0.0, "highest_filled_and_lowest_empty_level_on_the_mesh_from_the_vacuum_eV": [-5.11, -2.68]}}, "free_atom's_unpaired_electrons": {"r²SCAN+rVV10": 0.0, "PBEsol": 0.0, "rev-vdW-DF2": 0.0, "HSE06+D3(BJ)": 0.0}, "bulk_metal_cohesive_energy_eV": {"r²SCAN+rVV10": 1.69, "PBEsol": 1.58, "rev-vdW-DF2": 1.1}, "clean_slab_in_r²SCAN+rVV10": {"band_edges_from_the_vacuum_on_a_2x2_mesh_through_Gamma_eV": [-5.83, -2.68]}, "other_runs": "Those of the lone adatom, the clean slab and the other references are in this pair's record of two atoms, and each smaller cluster's in its own.", "notes_on_the_results": {"doubts": ["With 6 Zn a learned potential gave a lower structure that came too near its periodic image, such as an endless chain, so a larger cell may hold a lower and longer shape."]}, "run_times": ["relaxations with a learned potential, and not DFT, 5 runs (102 atoms): 1 to 10 s each on one shared H100.", "search for a cluster's structures on the learned potential PET-MAD-S v1.6.0 (102 atoms): 555 s on 8 vCPUs (AMD EPYC).", "search for a cluster's structures on the learned potential PET-OMat-S v1.0.0 (102 atoms): 544 s on 8 vCPUs (AMD EPYC).", "r²SCAN+rVV10 points of a first look at a cluster, in the DFT code, 8 runs (102 atoms): 59 to 141 s each on 8 vCPUs (AMD EPYC, AMD EPYC 9755, Intel Xeon).", "r²SCAN+rVV10 points of a first look at a cluster (first steps chosen on PET-MAD-S v1.6.0, corrected to them), in the DFT code, 6 runs (102 atoms): 74 to 159 s each on 8 vCPUs (AMD EPYC 9755, Intel Xeon).", "r²SCAN+rVV10 points of a first look at a cluster (first steps chosen on PET-OMat-S v1.0.0, corrected to them), in the DFT code, 7 runs (102 atoms): 72 to 186 s each on 8 vCPUs (AMD EPYC, AMD EPYC 9755, Intel Xeon).", "r²SCAN+rVV10 points that relax a cluster (first steps chosen on PET-MAD-S v1.6.0, corrected to them), in the DFT code, 2 runs (102 atoms): 59 to 148 s each on 8 vCPUs (AMD EPYC, Intel Xeon).", "r²SCAN+rVV10 points that relax a cluster, in the DFT code, 3 runs (102 atoms): 21 to 112 s each on 8 vCPUs (AMD EPYC, Intel Xeon).", "r²SCAN+rVV10 points that relax a cluster (first steps chosen on PET-OMat-S v1.0.0, corrected to them), in the DFT code, 2 runs (102 atoms): 50 to 79 s each on 8 vCPUs (AMD EPYC, Intel Xeon).", "r²SCAN+rVV10 points that relax a cluster, with the search for lower states, in the DFT code, 2 runs (102 atoms): 178 to 235 s each on 16 vCPUs (Intel Xeon).", "r²SCAN+rVV10 points that relax a cluster, with the search for lower states (first steps chosen on PET-OMat-S v1.0.0, corrected to them), in the DFT code (102 atoms): 294 s on 16 vCPUs (Intel Xeon).", "PBEsol points that relax a cluster, with the search for lower states, in the DFT code (102 atoms): 144 s on 16 vCPUs (AMD EPYC).", "rev-vdW-DF2 points that relax a cluster, with the search for lower states, in the DFT code (102 atoms): 241 s on 16 vCPUs (Intel Xeon).", "HSE06+D3(BJ) single point of a cluster on its slab, with the search for lower states, in the DFT code, 2 runs (102 atoms): 584 to 906 s each on 32 vCPUs (AMD EPYC, Intel Xeon).", "r²SCAN+rVV10 single points of a cluster lifted off its slab, with the search for lower states, in the DFT code, 2 runs (6 atoms): 70 to 189 s each on 8 vCPUs (AMD EPYC, Intel Xeon).", "PBEsol points that relax a cluster, with the search for lower states (first steps chosen on PET-OMat-S v1.0.0, corrected to them), in the DFT code (102 atoms): 92 s on 16 vCPUs (AMD EPYC).", "rev-vdW-DF2 points that relax a cluster, with the search for lower states (first steps chosen on PET-OMat-S v1.0.0, corrected to them), in the DFT code (102 atoms): 126 s on 16 vCPUs (Intel Xeon)."]}